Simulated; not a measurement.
{"material": "amorphous Al₄₄Si₄₂Y₁₄ oxide", "family": "silicate, aluminate and oxynitride glasses", "design": {"Al": 44, "Mg": 0, "Sr": 0, "La": 0, "Y": 14, "Sc": 0, "Ta": 0, "Ti": 0, "nitrogen": 0}, "nominal_atomic_percent": {"Al": 16.24, "Si": 15.5, "Y": 5.17, "O": 63.1}, "method": "One small cell of this glass, which a learned potential quenched from the melt. r²SCAN in the DFT code relaxed the atoms without spin, in a cell whose volume the potential had set, and HSE06 was run on the result. A gap lies between a cell's highest filled and lowest empty levels at Γ, so tail and defect states count. The formation energy is from the elements' crystals and O₂ and N₂ molecules, with no correction. The quench is many orders of magnitude faster than any real melt's, and the glass has no hydrogen or pores, so a deposited film may be denser or lighter. This composition may crystallise or unmix when it is really melted.", "check_against_measurements": "None of these values has been checked against measurements.", "atoms_in_the_cell": {"Al": 12, "O": 50, "Si": 13, "Y": 4}, "shows_crystalline_order": false, "formation_energy_ev_per_atom": -3.125, "r2scan_gap_ev": 4.659, "hse06_gap_ev": 5.767, "relaxation": {"converged": true, "steps": 7, "energy_change_ev": -0.065, "largest_force_left_ev_per_angstrom": 0.012}, "structure_from_the_learned_potential": {"cubic_cell_side_angstrom": 10.172, "positions_angstrom": {"Al": [[9.742, 9.781, 0.425], [4.354, 1.379, 6.194], [2.912, 1.036, 3.405], [4.87, 5.984, 7.961], [2.876, 8.536, 3.796], [9.126, 3.381, 5.767], [9.488, 0.853, 7.684], [3.91, 9.546, 0.735], [6.92, 0.132, 9.734], [10.171, 0.667, 4.84], [6.203, 8.115, 7.321], [3.355, 4.138, 2.825]], "O": [[0.818, 1.706, 8.318], [9.774, 6.133, 2.143], [6.733, 9.174, 8.505], [0.465, 1.061, 0.65], [8.048, 10.046, 1.024], [2.901, 0.524, 9.937], [1.907, 8.486, 7.931], [4.074, 4.246, 4.369], [3.799, 5.212, 1.544], [1.658, 7.404, 3.137], [3.936, 7.814, 0.489], [2.335, 2.968, 9.891], [5.366, 0.387, 0.367], [9.187, 1.65, 6.136], [6.682, 1.108, 2.931], [9.067, 0.083, 3.571], [8.705, 4.779, 4.675], [9.913, 7.134, 7.155], [0.141, 2.552, 4.308], [0.048, 4.413, 6.758], [5.049, 4.765, 6.769], [6.551, 6.514, 8.07], [7.799, 3.596, 7.12], [2.535, 5.226, 6.342], [5.931, 1.677, 6.794], [0.226, 8.463, 1.199], [6.528, 6.178, 3.939], [4.468, 1.476, 4.364], [0.017, 9.719, 6.435], [7.917, 1.345, 8.618], [3.669, 5.563, 9.162], [6.98, 8.647, 3.063], [9.729, 9.451, 8.804], [6.011, 3.046, 9.068], [4.552, 7.982, 3.935], [2.411, 7.935, 5.48], [4.395, 7.647, 7.353], [3.691, 10.025, 6.598], [2.277, 2.517, 2.652], [1.712, 0.213, 4.34], [4.775, 2.863, 2.263], [1.612, 4.667, 3.508], [1.707, 6.394, 0.578], [6.579, 3.41, 4.167], [6.601, 8.202, 5.647], [3.338, 9.806, 2.423], [3.299, 2.799, 6.553], [9.062, 4.987, 9.968], [7.698, 4.631, 2.15], [10.066, 3.544, 1.801]], "Si": [[5.69, 2.252, 3.468], [6.87, 2.457, 7.832], [7.727, 10.043, 2.732], [0.831, 7.122, 1.752], [3.34, 6.302, 0.436], [6.119, 7.76, 4.163], [3.111, 8.554, 6.818], [1.588, 1.493, 9.782], [0.844, 3.292, 3.066], [0.316, 8.583, 7.569], [3.804, 4.28, 5.916], [9.126, 4.829, 1.385], [7.356, 4.81, 3.742]], "Y": [[0.941, 6.116, 5.14], [4.462, 2.461, 0.159], [8.51, 5.533, 8.002], [1.75, 3.871, 7.947]]}}, "structure_relaxed_by_dft": {"cubic_cell_side_angstrom": 10.172, "positions_angstrom": {"Al": [[9.767, 9.784, 0.447], [4.362, 1.375, 6.197], [2.909, 1.051, 3.376], [4.868, 5.995, 7.968], [2.844, 8.563, 3.819], [9.119, 3.362, 5.751], [9.49, 0.836, 7.677], [3.919, 9.537, 0.728], [6.942, 0.108, 9.724], [10.169, 0.658, 4.836], [6.211, 8.114, 7.308], [3.364, 4.151, 2.825]], "O": [[0.833, 1.69, 8.285], [9.74, 6.185, 2.125], [6.765, 9.161, 8.491], [0.466, 1.08, 0.625], [8.064, 10.009, 1.025], [2.919, 0.536, 9.93], [1.913, 8.495, 7.975], [4.085, 4.256, 4.367], [3.828, 5.215, 1.546], [1.637, 7.408, 3.173], [3.935, 7.805, 0.487], [2.333, 2.961, 9.854], [5.386, 0.379, 0.343], [9.175, 1.628, 6.124], [6.685, 1.082, 2.924], [9.063, 0.046, 3.573], [8.665, 4.761, 4.675], [9.928, 7.128, 7.191], [0.144, 2.55, 4.306], [0.046, 4.415, 6.726], [5.055, 4.785, 6.769], [6.551, 6.515, 8.07], [7.805, 3.582, 7.11], [2.54, 5.23, 6.339], [5.938, 1.655, 6.812], [0.346, 8.498, 1.185], [6.485, 6.162, 3.945], [4.466, 1.474, 4.368], [0.022, 9.702, 6.445], [7.925, 1.343, 8.618], [3.655, 5.571, 9.158], [6.951, 8.624, 3.047], [9.734, 9.456, 8.819], [6.024, 3.068, 9.059], [4.514, 7.988, 3.96], [2.376, 7.958, 5.517], [4.395, 7.658, 7.359], [3.678, 10.037, 6.626], [2.267, 2.549, 2.662], [1.727, 0.2, 4.32], [4.757, 2.82, 2.251], [1.608, 4.694, 3.534], [1.716, 6.364, 0.626], [6.571, 3.387, 4.141], [6.594, 8.199, 5.634], [3.345, 9.821, 2.41], [3.328, 2.816, 6.551], [9.044, 4.997, 9.966], [7.68, 4.656, 2.141], [10.061, 3.598, 1.819]], "Si": [[5.686, 2.224, 3.447], [6.879, 2.456, 7.84], [7.72, 10.009, 2.734], [0.842, 7.125, 1.772], [3.341, 6.294, 0.441], [6.087, 7.751, 4.163], [3.105, 8.562, 6.85], [1.597, 1.491, 9.757], [0.839, 3.328, 3.082], [0.327, 8.583, 7.592], [3.819, 4.301, 5.911], [9.11, 4.863, 1.389], [7.325, 4.806, 3.733]], "Y": [[0.94, 6.13, 5.178], [4.474, 2.435, 0.126], [8.484, 5.525, 7.997], [1.746, 3.863, 7.922]]}}, "run_times": ["a learned potential's quench at 7 K/ps in LAMMPS, 4 melts to a run, 4 runs (401 atoms): 3,879 to 4,939 s each on 4 vCPUs (AMD EPYC).", "a learned potential's quench of 6 small cells in LAMMPS (76 atoms): 242 s on 4 vCPUs (AMD EPYC).", "r²SCAN relaxation, 6 runs (76 to 81 atoms): 20 to 42 s each on 16 vCPUs (AMD EPYC, Intel Xeon).", "r²SCAN single point, 6 runs (76 to 81 atoms): 5 to 8 s each on 16 vCPUs (AMD EPYC, Intel Xeon).", "HSE06 single point, 6 runs (76 to 81 atoms): 11 to 16 s each on 16 vCPUs (AMD EPYC, Intel Xeon)."]}